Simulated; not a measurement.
{"formula": "Ca3Y3Ni4", "space_group": "Amm2", "property": "plasma frequency and Fermi velocity", "method": {"name": "r²SCAN", "program": "The DFT code and BoltzTraP2 26.3.1", "known_error": "In our tests on 28 metals, its plasma frequencies missed the measured ones by 13% in the median and were mostly too high, most of all in the magnets Fe and FeSn, at 1.7 and 2.6 times the measured."}, "notes": ["BoltzTraP2 interpolated the bands from 1051 irreducible k-points. The sums over the Fermi surface are at 300 K, without spin–orbit coupling. The plasma frequency is Drude's, unscreened. All electrons are taken to have one mean free path λ, which isn't calculated. Correlations that make electrons heavier are left out."], "values": {"plasma_frequency_eV": 2.24, "rms_fermi_velocity_1e5_m_per_s": 2.39, "resistivity_times_mean_free_path_1e-16_ohm_m2": 27.5, "lowest_plasma_frequency_eV": 2.03, "highest_plasma_frequency_eV": 2.51, "resistivity_times_mean_free_path_along_best_axis_1e-16_ohm_m2": 25.3, "resistivity_times_mean_free_path_along_worst_axis_1e-16_ohm_m2": 28.9}, "structure": {"cell": {"a": 3.996, "b": 10.468, "c": 10.938}, "sites": [["Ca", "2a", 0, 0, 0], ["Ca", "4e", 0.5, 0.2462, 0.0886], ["Y", "2a", 0, 0, 0.6735], ["Y", "4d", 0, 0.1663, 0.3396], ["Ni", "2b", 0.5, 0, 0.2409], ["Ni", "2b", 0.5, 0, 0.4592], ["Ni", "4e", 0.5, 0.1157, 0.8267]], "relaxed_in": "r²SCAN", "starting_structure": "a guess, made by putting other elements into a known structure and scaling its cell"}, "ground_state": {"method": "r²SCAN", "program": "dft", "energy_above_hull_meV_per_atom": 128, "magnetic_order": "none"}, "notes_on_the_results": {"notes": ["The plasma frequency is 2.51 eV along a, 2.14 along b and 2.03 along c, with a root mean square of 2.24. On their own k-mesh, these sums have 0.76 states per eV and atom at the Fermi level.", "The resistivity times λ is 25.3 × 10⁻¹⁶ Ω m² along a, 28.5 along b and 28.9 along c, with a harmonic mean of 27.5."]}, "run_times": {"this_property": ["r²SCAN single point with band energies, 7 runs (10 atoms, 192 k-points): from 17 s (bands at 65 k-points) to 56 s (bands at 1,051 k-points) on 16 vCPUs (AMD EPYC), summing to 4.0 min.", "BoltzTraP2, band interpolation and Boltzmann transport, 4 runs (10 atoms, 7 bands): from 2 s (65 irreducible k-points) to 7 s (1,051 irreducible k-points) on 4 vCPUs (Intel Xeon), summing to 15 s.", "Together these used 65 vCPU-minutes."]}}